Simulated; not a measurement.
{"formula": "BaRhP", "space_group": "Cmce", "property": "Bader charges", "method": {"name": "r²SCAN, with Bader's analysis of the density", "program": "our DFT code", "known_error": "In our tests on over 100 crystals, our DFT code's and VASP's mean charges of an element differed by 0.01 e in the median, and by about 0.3 e at most, in perchlorates, where our DFT code's match a calculation with all the electrons."}, "notes": ["A Bader charge is not an oxidation state: in a salt it's usually smaller, and in an alloy it also counts how the atoms share the space.", "Our own script averages the atoms' charges, and gives any maximum of the density on a bond between two like atoms of a non-metal or metalloid to those atoms.", "Electrons between the atoms, as in an electride, count as an atom's unless the density has a maximum there."], "values": {"mean_charges_e": {"Ba": 1.28, "Rh": -0.59, "P": -0.68}, "mean_basin_volumes_Å3": {"Ba": 27.5, "Rh": 23.1, "P": 23.2}}, "structure": {"cell": {"a": 9.906, "b": 7.727, "c": 7.714}, "sites": [["Ba", "8d", 0.1864, 0, 0], ["Rh", "8f", 0, 0.1243, 0.3757], ["P", "8f", 0, 0.1701, 0.6707]], "relaxed_in": "r²SCAN", "starting_structure": "a guess, made by putting other elements into another crystal's structure, and relaxing or resizing it with learned potentials"}, "ground_state": {"method": "r²SCAN", "program": "our DFT code", "energy_above_hull_meV_per_atom": 0, "magnetic_order": "none"}, "run_times": {"this_property": ["Our DFT code, r²SCAN single point with Bader charges (12 atoms, 300 k-points): 12 s on 16 vCPUs (AMD EPYC)."]}}